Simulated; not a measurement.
{"material": "amorphous Mg₅₅Si₃₈Ti₇ oxide", "family": "silicate, aluminate and oxynitride glasses", "design": {"Al": 0, "Mg": 55, "Sr": 0, "La": 0, "Y": 0, "Sc": 0, "Ta": 0, "Ti": 7, "nitrogen": 0}, "nominal_atomic_percent": {"Mg": 22.45, "Si": 15.51, "Ti": 2.86, "O": 59.18}, "method": "One small cell of this glass, which a learned potential quenched from the melt. r²SCAN in the DFT code relaxed the atoms without spin, in a cell whose volume the potential had set, and HSE06 was run on the result. A gap lies between a cell's highest filled and lowest empty levels at Γ, so tail and defect states count. The formation energy is from the elements' crystals and O₂ and N₂ molecules, with no correction. The quench is many orders of magnitude faster than any real melt's, and the glass has no hydrogen or pores, so a deposited film may be denser or lighter. This composition may crystallise or unmix when it is really melted.", "check_against_measurements": "None of these values has been checked against measurements.", "atoms_in_the_cell": {"Mg": 18, "O": 48, "Si": 12, "Ti": 3}, "shows_crystalline_order": false, "formation_energy_ev_per_atom": -2.96, "r2scan_gap_ev": 3.204, "hse06_gap_ev": 4.526, "relaxation": {"converged": true, "steps": 8, "energy_change_ev": -0.167, "largest_force_left_ev_per_angstrom": 0.015}, "structure_from_the_learned_potential": {"cubic_cell_side_angstrom": 9.961, "positions_angstrom": {"Mg": [[9.695, 7.866, 2.637], [1.781, 6.573, 9.482], [5.421, 5.315, 8.093], [8.784, 4.68, 5.761], [6.465, 9.825, 4.643], [3.593, 9.777, 9.52], [3.074, 7.379, 7.112], [7.988, 0.327, 0.917], [5.803, 0.175, 7.576], [6.289, 7.611, 2.581], [1.591, 5.494, 4.802], [8.797, 0.271, 6.877], [3.005, 4.107, 9.445], [8.461, 6.821, 0.039], [4.1, 5.759, 1.749], [1.366, 8.733, 5.168], [6.635, 3.047, 4.563], [3.578, 2.898, 4.067]], "O": [[7.131, 7.861, 4.341], [8.44, 6.644, 6.453], [8.649, 9.554, 2.622], [0.696, 3.978, 5.791], [5.28, 2.299, 3.008], [9.764, 4.405, 1.988], [7.407, 3.576, 6.515], [7.369, 1.284, 7.889], [5.838, 6.36, 6.11], [7.268, 2.127, 1.016], [5.056, 0.882, 5.672], [7.241, 8.571, 0.365], [3.319, 6.223, 5.419], [7.005, 8.918, 6.571], [0.151, 7.867, 0.69], [2.595, 2.035, 5.808], [8.765, 3.385, 8.82], [1.956, 0.088, 0.921], [0.544, 1.277, 3.107], [1.481, 3.077, 0.659], [4.89, 4.088, 5.016], [9.663, 9.716, 5.152], [9.563, 8.696, 7.935], [2.166, 5.502, 1.074], [7.94, 4.494, 3.986], [9.648, 0.828, 9.783], [2.226, 4.121, 3.235], [0.291, 1.665, 7.252], [5.033, 7.291, 0.996], [5.07, 8.693, 8.707], [6.691, 6.488, 8.983], [4.666, 1.06, 0.807], [1.826, 3.291, 8.118], [5.035, 6.211, 3.413], [1.489, 8.789, 3.21], [4.497, 4.08, 0.837], [2.946, 9.266, 6.116], [3.881, 0.995, 7.956], [9.938, 6.202, 8.604], [1.085, 7.122, 6.326], [3.475, 5.8, 8.444], [6.067, 3.426, 8.779], [7.854, 1.374, 4.403], [5.51, 9.538, 2.927], [3.152, 0.976, 3.05], [2.212, 8.408, 8.83], [8.078, 6.44, 2.01], [9.951, 6.223, 3.816]], "Si": [[5.949, 7.767, 9.702], [1.34, 2.767, 6.645], [4.764, 5.698, 4.914], [4.713, 0.874, 2.46], [3.587, 0.769, 6.383], [7.419, 2.9, 7.974], [9.778, 7.179, 7.334], [1.741, 0.278, 2.533], [7.091, 7.455, 5.878], [1.408, 4.238, 1.83], [8.838, 5.345, 2.959], [9.158, 0.567, 3.826]], "Ti": [[0.309, 2.465, 9.172], [0.7, 9.177, 9.598], [5.693, 2.703, 0.611]]}}, "structure_relaxed_by_dft": {"cubic_cell_side_angstrom": 9.961, "positions_angstrom": {"Mg": [[9.659, 7.883, 2.667], [1.775, 6.572, 9.508], [5.404, 5.372, 8.044], [8.826, 4.698, 5.68], [6.455, 9.844, 4.645], [3.588, 9.749, 9.564], [3.047, 7.386, 7.119], [7.944, 0.384, 0.931], [5.822, 0.131, 7.586], [6.275, 7.61, 2.604], [1.61, 5.496, 4.799], [8.795, 0.245, 6.905], [3.001, 4.14, 9.449], [8.449, 6.803, 0.02], [4.178, 5.73, 1.727], [1.351, 8.747, 5.176], [6.64, 3.063, 4.489], [3.582, 2.879, 4.115]], "O": [[7.173, 7.863, 4.327], [8.46, 6.639, 6.436], [8.656, 9.588, 2.609], [0.723, 3.982, 5.793], [5.254, 2.257, 3.139], [9.789, 4.433, 1.943], [7.503, 3.544, 6.439], [7.365, 1.282, 7.899], [5.85, 6.377, 6.098], [7.166, 2.205, 0.993], [5.04, 0.806, 5.758], [7.249, 8.614, 0.317], [3.331, 6.25, 5.411], [7.032, 8.912, 6.564], [0.18, 7.842, 0.692], [2.612, 2.049, 5.86], [8.741, 3.385, 8.809], [1.93, 0.073, 0.934], [0.549, 1.286, 3.141], [1.507, 3.05, 0.66], [4.887, 4.098, 5.07], [9.638, 9.723, 5.156], [9.559, 8.676, 7.955], [2.221, 5.453, 1.055], [7.94, 4.498, 3.927], [9.636, 0.844, 9.766], [2.235, 4.095, 3.243], [0.29, 1.683, 7.28], [5.057, 7.308, 1.002], [5.046, 8.666, 8.7], [6.68, 6.492, 8.997], [4.654, 1.014, 0.846], [1.801, 3.321, 8.145], [5.073, 6.172, 3.413], [1.461, 8.78, 3.221], [4.561, 4.046, 0.78], [2.873, 9.298, 6.202], [3.881, 1.018, 8.035], [9.94, 6.191, 8.61], [1.079, 7.125, 6.332], [3.464, 5.821, 8.438], [6.037, 3.452, 8.611], [7.839, 1.392, 4.381], [5.519, 9.533, 2.936], [3.139, 0.946, 3.069], [2.185, 8.409, 8.855], [8.11, 6.468, 1.996], [9.952, 6.201, 3.825]], "Si": [[5.96, 7.785, 9.704], [1.347, 2.785, 6.674], [4.772, 5.702, 4.919], [4.716, 0.876, 2.502], [3.574, 0.769, 6.464], [7.424, 2.897, 7.898], [9.778, 7.167, 7.343], [1.726, 0.271, 2.55], [7.118, 7.456, 5.86], [1.434, 4.212, 1.83], [8.853, 5.351, 2.926], [9.143, 0.589, 3.833]], "Ti": [[0.283, 2.482, 9.179], [0.694, 9.162, 9.617], [5.623, 2.638, 0.387]]}}, "run_times": ["a learned potential's quench at 7 K/ps in LAMMPS, 4 melts to a run, 4 runs (399 to 402 atoms): 3,954 to 6,072 s each on 4 vCPUs (AMD EPYC).", "a learned potential's quench of 6 small cells in LAMMPS (81 atoms): 376 s on 4 vCPUs (AMD EPYC).", "r²SCAN relaxation, 6 runs (78 to 81 atoms): 19 to 50 s each on 16 vCPUs (AMD EPYC).", "r²SCAN single point, 6 runs (78 to 81 atoms): 6 to 11 s each on 16 vCPUs (AMD EPYC).", "HSE06 single point, 6 runs (78 to 81 atoms): 13 to 21 s each on 16 vCPUs (AMD EPYC)."]}